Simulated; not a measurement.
{"series": "Adsorption of Co(CO)3(NO) on α-Al₂O₃(0001)", "what_changes": "how the surface is ended", "about": "These values are gathered from the members' own records, and the series may have further members that aren't given here. A pair of members is compared in the methods that have both. The methods disagree on it if two put it in opposite orders, each by more than any stated margin, and it's otherwise too close to tell if one is within that margin. Signs are counted likewise. A percentage is null where the mean size is within the margin. Agreement between methods doesn't show that they're right.", "quantities": [{"quantity": "adsorption energy, in eV", "methods_and_checks": ["Plane-wave PAW DFT, with one adsorbate in a periodic slab's cell. A learned potential proposed the poses, r²SCAN+rVV10 relaxed the best, and the other functionals took its lowest structure, which they relaxed again on metals and left as it was elsewhere, so another form may be lower in them. Each value is for the lowest structure found in which the adsorbate stays whole, counted from the clean slab and the free adsorbate, and is negative for binding. A member that reacted in every start, or in effect in its lowest structure, is missing. Reactions weren't searched for and no barrier was calculated, so a member with no remark on a lower product may be only metastable too. Members can also differ in their cell, as each one's coverage shows, and unlike surfaces in their slab's thickness and in how fully they're ended."], "members": [{"member": "bare α-Al₂O₃(0001)", "note": "0.7 per nm²; C bonded to the surface's O at 1.33 Å, with 1 Al–O bond of the slab opened; its class is unchecked against measurements", "r²SCAN+rVV10": -1.27, "rev-vdW-DF2": -0.99, "RPBE-D3": -0.7, "HSE06-D3": -1.23, "ωB97M-V": -1.08}, {"member": "fluorinated α-Al₂O₃(0001), with 15.3 bridging F per nm²", "note": "0.7 per nm²; no bond to the surface; its class is unchecked against measurements", "r²SCAN+rVV10": -0.4, "rev-vdW-DF2": -0.31, "RPBE-D3": -0.37, "HSE06-D3": -0.46, "ωB97M-V": -0.41}, {"member": "hydroxylated α-Al₂O₃(0001), with 15.3 bridging OH per nm²", "note": "0.7 per nm²; hydrogen-bonded; its class is unchecked against measurements", "r²SCAN+rVV10": -0.51, "rev-vdW-DF2": -0.41, "RPBE-D3": -0.52, "HSE06-D3": -0.56, "ωB97M-V": -0.53}], "agreement": {"margin": 0.05, "all methods": {"on_each_member's_sign": {"agree": 3, "disagree": 0}, "on_each_pair's_order": {"agree": 3, "disagree": 0}}, "rev-vdW-DF2 against r²SCAN+rVV10": {"on_each_member's_sign": {"agree": 3, "disagree": 0}, "on_each_pair's_order": {"agree": 3, "disagree": 0}, "mean_difference": 0.157, "mean_absolute_difference_as_percent_of_the_mean_size": 21.6, "mean_absolute_difference_in_changes_between_members_as_percent_of_their_mean_size": 21.8}, "RPBE-D3 against r²SCAN+rVV10": {"on_each_member's_sign": {"agree": 3, "disagree": 0}, "on_each_pair's_order": {"agree": 3, "disagree": 0}, "mean_difference": 0.197, "mean_absolute_difference_as_percent_of_the_mean_size": 28.0, "mean_absolute_difference_in_changes_between_members_as_percent_of_their_mean_size": 66.7}, "HSE06-D3 against r²SCAN+rVV10": {"on_each_member's_sign": {"agree": 3, "disagree": 0}, "on_each_pair's_order": {"agree": 3, "disagree": 0}, "mean_difference": -0.0233, "mean_absolute_difference_as_percent_of_the_mean_size": 6.9, "mean_absolute_difference_in_changes_between_members_as_percent_of_their_mean_size": 11.5}, "ωB97M-V against r²SCAN+rVV10": {"on_each_member's_sign": {"agree": 3, "disagree": 0}, "on_each_pair's_order": {"agree": 3, "disagree": 0}, "mean_difference": 0.0533, "mean_absolute_difference_as_percent_of_the_mean_size": 10.1, "mean_absolute_difference_in_changes_between_members_as_percent_of_their_mean_size": 24.1}}}]}